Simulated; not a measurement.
{"material": "Fd-3m ZnAl₂O₄(100) on I-42m Cu₂ZnGeSe₄(001)", "family": "junctions of semiconductors and insulators", "design": {"substrate": "Cu2ZnGeSe4", "film": "ZnAl2O4", "fit": 1}, "method": "One abrupt interface between two stoichiometric slabs in vacuum, at 0 K, with the film strained to the substrate. Indices are on the axes of each space group's standard setting. Each crystal was relaxed beforehand in r²SCAN+rVV10 in VASP. The learned potential PET-MAD ranked its faces and endings, and with D3 chose the arrangement, and but for magnetic metals and some other magnets set the film's thinning and inner displacements and each slab's far face, which DFT holds as they are. r²SCAN+rVV10 in our DFT code (PAW, 480 eV, dipole correction) relaxed up to 6 Å on each side of the interface, and the same atoms of each slab alone, for up to three pairs of endings. The values are those of the pair with the highest work of separation less the cost of its two cuts, which is the potential's less what the bare slabs gain in DFT. Band edges are those of the unstrained bulk crystals in HSE06, plus any spin–orbit shift from r²SCAN in VASP, lined up by the atoms' potentials in each slab's middle, and followed to the interface along any field there.", "check_against_measurements": {"summary": "The valence offsets were compared with published measurements on 103 pairs, whatever face was measured, and the conduction offsets on 40, many of them derived from measured gaps. They were 0.91 and 0.93 eV off (root mean square). Half of the valence offsets were within 0.38 eV, but 19 missed by over 1 eV, and the worst by 3.9 eV. Sorted afterwards, those with a face that is said to be made neutral by a partly filled plane, or with a warning of a field, did no better than predicting no change, and those with a gap of over 6 eV were about 1.2 eV off. The work and the dipole are unchecked. About a fifth of the library was added after this comparison: most of its magnets, ordered alloys and semimetals, every crystal of over 24 atoms, and those with Pr, Nd or a noble gas.", "properties": {"valence offset": {"bar": "missed, with a mean error in a change of 0.92 eV, against a bar of 0.35 and 1.76 for predicting no change", "least_change_taken_as_resolved": "0.95 eV"}, "conduction offset": {"bar": "missed, with a mean error in a change of 0.70 eV, against a bar of 0.35 and 1.42 for predicting no change", "least_change_taken_as_resolved": "0.95 eV"}}}, "warnings": ["Nothing tests how far the two crystals would react in time, or whether this interface could be grown. Other faces, endings or oxygen contents can give very different values."], "caution": "Some of these results are doubtful; see the notes after them.", "substrate": {"formula": "Cu2ZnGeSe4", "space_group": "I-42m", "lattice_lengths_A": [5.562, 5.562, 11.136], "face": "(001)", "cells_in_the_ending": 1, "outer_planes_before_relaxing": "Cu, Se₂ at 1.3 Å, ZnGe at 2.8 Å (the cut goes through a plane of Cu₂, and leaves it partly filled, with Cu)", "on_the_relaxed_bare_face": "each element's outermost atom lies at a depth of 0.0 Å for Cu, 0.2 Å for Se, 1.6 Å for Zn and 1.7 Å for Ge", "hse06_gap_eV": 0.8, "r2scan_rvv10_gap_without_spin_orbit_coupling_eV": 0.11, "spin_orbit_coupling_included": true, "bare_ionisation_energy_eV": 5.18, "bare_electron_affinity_eV": 4.38}, "film": {"formula": "ZnAl2O4", "space_group": "Fd-3m", "lattice_lengths_A": [8.061, 8.061, 8.061], "face": "(100)", "cells_in_the_ending": 1, "outer_planes_before_relaxing": "AlO₂, Zn at 1.1 Å, Al₂O₄ at 2.1 Å (the cut goes through a plane of Al₂O₄, and leaves it partly filled, with AlO₂)", "on_the_relaxed_bare_face": "each element's outermost atom lies at a depth of 0.0 Å for O, 0.7 Å for Al and 1.2 Å for Zn", "note": "The lattice lengths are the unstrained crystal's, and the bare levels the strained film's.", "hse06_gap_eV": 6.04, "r2scan_rvv10_gap_without_spin_orbit_coupling_eV": 4.76, "spin_orbit_coupling_included": true, "bare_ionisation_energy_eV": 9.46, "bare_electron_affinity_eV": 3.42}, "fit": "1 cell of ZnAl₂O₄(100) on 1 of Cu₂ZnGeSe₄(001), with [01-1] along [100], in 30.9 Å² and 95 atoms; the film is strained by −2.4% and −2.4% in the plane and +2.7% along its normal", "values": {"valence_offset_eV": -3.19, "conduction_offset_eV": 2.05, "work_of_separation_J_per_m2": 1.12, "shortest_distance_across_A": 1.89, "interface_dipole_eV": 1.09, "alignment": "straddling (type I), with the lower conduction edge in Cu₂ZnGeSe₄ and the higher valence edge in Cu₂ZnGeSe₄"}, "standard_errors": {}, "definitions": {"valence_offset_eV": "The film's valence edge less the substrate's.", "conduction_offset_eV": "The film's conduction edge less the substrate's.", "work_of_separation_J_per_m2": "The energy to part the interface into two relaxed slabs, with the film still strained.", "shortest_distance_across_A": "The shortest distance between an atom of the substrate and one of the film.", "interface_dipole_eV": "How far joining raises the film's levels against the substrate's, from where a common vacuum level puts them."}, "search": ["the learned potential PET-MAD, with D3's dispersion, relaxed 48 placings of 2 pairs of endings, and has a work of separation of 1.14 J/m² for this one", "Cu₂ZnGeSe₄ ends, before relaxing and in one cell of its face, in Cu, Se₂ at 1.3 Å, ZnGe at 2.8 Å (the cut goes through a plane of Cu₂, and leaves it partly filled, with Cu)", "ZnAl₂O₄ ends, before relaxing and in one cell of its face, in AlO₂, Zn at 1.1 Å, Al₂O₄ at 2.1 Å (the cut goes through a plane of Al₂O₄, and leaves it partly filled, with AlO₂)"], "other_endings": ["in the same DFT with ZnAl₂O₄ ending in another arrangement of the same planes, which ranks 0.00 J/m² behind: valence offset −3.19 eV, conduction offset +2.05 eV, dipole +1.10 eV and work of separation 1.11 J/m², with a bare ionisation energy of 9.47 eV for ZnAl₂O₄ and O–Cu nearest across (its joined cell's furthest atom, of O, moved 2.53 Å; less sure, for a rearranged joined cell and a rearranged bare slab)", "another pair of endings ties with the first, in this ranking or in the potential's alone, so its values could have come first"], "bonding": "shortest distance across 1.89 Å (O–Cu, the film's atom first); contacts within 1.17 times their covalent radii and 0.7 Å of both atoms' shortest: O–Cu 3.2 per nm² at 1.89 Å, Al–Se 6.5 per nm² at 2.57–2.64 Å", "structure": {"cell_A": [[5.562, 0.0, 0.0], [0.0, 5.562, 0.0], [0.0, 0.0, 53.76]], "symbols": "Cu Se Se Zn Ge Se Se Cu Cu Se Se Zn Ge Se Se Cu Cu Se Se Zn Ge Se Se Cu Cu Se Se Zn Ge Se Se Cu O Al O Zn O O Al Al O O Zn O O Al Al O O Zn O O Al Al O O Zn O O Al Al O O Zn O O Al Al O O Zn O O Al Al O O Zn O O Al Al O O Zn O O Al Al O O Zn O Al O", "substrate_atoms": 32, "positions_from_the_learned_potential_A": [[2.78, 0.02, 6.58], [1.17, 4.06, 6.77], [4.4, 1.51, 6.77], [2.78, 2.78, 8.18], [5.56, 5.56, 8.24], [4.18, 4.2, 9.68], [1.37, 1.36, 9.68], [5.56, 2.78, 11.02], [2.78, 5.56, 11.02], [4.14, 1.42, 12.37], [1.42, 4.14, 12.37], [5.56, 5.56, 13.8], [2.78, 2.78, 13.8], [1.42, 1.42, 15.24], [4.14, 4.14, 15.24], [2.78, 5.56, 16.59], [5.56, 2.78, 16.59], [1.36, 4.2, 17.93], [4.2, 1.36, 17.93], [2.78, 2.78, 19.37], [5.56, 5.56, 19.37], [4.2, 4.2, 20.81], [1.36, 1.36, 20.81], [0.03, 2.81, 22.16], [2.76, 5.54, 22.17], [4.16, 1.42, 23.47], [1.42, 4.14, 23.55], [5.49, 5.55, 24.96], [2.82, 2.74, 24.94], [1.36, 1.47, 26.33], [4.03, 4.2, 26.36], [0.51, 3.44, 27.17], [0.29, 0.05, 47.18], [0.97, 4.28, 46.48], [1.76, 2.78, 46.61], [0.28, 1.43, 45.94], [4.03, 4.29, 44.96], [1.58, 4.46, 44.79], [2.78, 2.9, 44.92], [2.94, 0.12, 44.54], [1.63, 1.48, 44.48], [4.13, 1.54, 44.78], [5.5, 4.38, 43.69], [2.97, 0.32, 42.72], [2.91, 2.83, 42.82], [4.3, 1.62, 42.65], [1.52, 1.59, 42.64], [0.12, 2.86, 42.51], [0.11, 0.33, 42.5], [2.9, 4.31, 41.6], [1.38, 1.61, 40.73], [4.42, 1.58, 40.73], [0.12, 0.21, 40.58], [0.12, 2.99, 40.58], [4.42, 4.36, 40.43], [1.38, 4.39, 40.43], [2.9, 1.6, 39.54], [0.13, 3.11, 38.66], [0.11, 0.08, 38.66], [1.51, 4.38, 38.51], [4.29, 4.38, 38.51], [2.89, 0.08, 38.36], [2.91, 3.12, 38.36], [0.12, 1.6, 37.47], [4.16, 4.39, 36.59], [1.64, 4.36, 36.59], [2.9, 2.99, 36.44], [2.9, 0.21, 36.44], [1.64, 1.58, 36.29], [4.16, 1.61, 36.29], [0.12, 4.38, 35.4], [2.91, 0.33, 34.52], [2.89, 2.86, 34.52], [4.29, 1.6, 34.37], [1.51, 1.6, 34.37], [0.11, 2.86, 34.22], [0.13, 0.33, 34.22], [2.83, 4.38, 33.35], [1.38, 1.6, 32.44], [4.41, 1.6, 32.44], [0.13, 0.22, 32.3], [0.12, 2.99, 32.32], [4.41, 4.38, 32.25], [1.36, 4.38, 32.12], [2.88, 1.65, 31.22], [0.04, 3.12, 30.32], [0.04, 0.09, 30.4], [1.46, 4.37, 30.1], [4.2, 4.39, 30.44], [2.92, 0.1, 29.98], [2.9, 3.21, 30.13], [5.17, 1.62, 29.23], [1.41, 4.66, 28.3], [2.75, 0.22, 28.08], [4.17, 1.14, 27.78]], "relaxed_positions_A": [[2.78, 0.02, 6.58], [1.17, 4.06, 6.77], [4.4, 1.51, 6.77], [2.78, 2.78, 8.18], [5.56, 5.56, 8.24], [4.18, 4.2, 9.68], [1.37, 1.36, 9.68], [5.56, 2.78, 11.02], [2.78, 5.56, 11.02], [4.14, 1.42, 12.37], [1.42, 4.14, 12.37], [5.56, 5.56, 13.8], [2.78, 2.78, 13.8], [1.42, 1.42, 15.24], [4.14, 4.14, 15.24], [2.78, 5.56, 16.59], [5.56, 2.78, 16.59], [1.36, 4.2, 17.93], [4.2, 1.36, 17.93], [2.78, 2.78, 19.37], [5.56, 5.56, 19.37], [4.2, 4.2, 20.81], [1.36, 1.36, 20.81], [0.02, 2.8, 22.15], [2.76, 5.54, 22.16], [4.15, 1.42, 23.45], [1.41, 4.14, 23.53], [5.49, 5.56, 24.95], [2.81, 2.74, 24.93], [1.34, 1.48, 26.34], [4.01, 4.22, 26.35], [0.47, 3.47, 27.18], [0.3, 0.05, 47.19], [0.98, 4.28, 46.49], [1.77, 2.78, 46.62], [0.29, 1.43, 45.95], [4.04, 4.29, 44.96], [1.59, 4.46, 44.8], [2.79, 2.9, 44.93], [2.95, 0.12, 44.55], [1.64, 1.48, 44.49], [4.14, 1.54, 44.78], [5.51, 4.38, 43.69], [2.98, 0.32, 42.73], [2.92, 2.83, 42.83], [4.31, 1.62, 42.66], [1.53, 1.59, 42.65], [0.13, 2.86, 42.52], [0.12, 0.33, 42.51], [2.91, 4.31, 41.61], [1.39, 1.61, 40.74], [4.43, 1.59, 40.74], [0.13, 0.21, 40.59], [0.13, 2.99, 40.59], [4.43, 4.37, 40.44], [1.39, 4.39, 40.44], [2.91, 1.6, 39.55], [0.14, 3.12, 38.67], [0.12, 0.08, 38.67], [1.52, 4.38, 38.52], [4.3, 4.38, 38.52], [2.9, 0.08, 38.37], [2.92, 3.12, 38.37], [0.13, 1.6, 37.48], [4.17, 4.39, 36.6], [1.65, 4.37, 36.6], [2.91, 2.99, 36.45], [2.91, 0.21, 36.45], [1.65, 1.59, 36.3], [4.17, 1.61, 36.3], [0.13, 4.38, 35.41], [2.92, 0.33, 34.53], [2.9, 2.86, 34.53], [4.3, 1.6, 34.38], [1.52, 1.6, 34.38], [0.12, 2.86, 34.23], [0.14, 0.34, 34.23], [2.84, 4.38, 33.35], [1.39, 1.6, 32.44], [4.42, 1.6, 32.45], [0.14, 0.22, 32.31], [0.13, 2.99, 32.32], [4.43, 4.38, 32.25], [1.36, 4.38, 32.12], [2.89, 1.65, 31.22], [0.06, 3.12, 30.33], [0.05, 0.09, 30.4], [1.47, 4.36, 30.1], [4.21, 4.39, 30.44], [2.92, 0.1, 29.99], [2.91, 3.21, 30.14], [5.19, 1.62, 29.22], [1.42, 4.66, 28.3], [2.75, 0.22, 28.07], [4.18, 1.13, 27.79]], "largest_force_eV_per_A": 0.061}, "notes_on_the_results": {"known_limit": "Our DFT code often warns that a k-mesh, which is shifted off Γ, lacks the crystal's symmetry. For 107 bulk crystals with that warning, the HSE06 gaps were within 0.1 eV of VASP's. Its effect on the slabs is untested. ", "warnings": ["Cu₂ZnGeSe₄'s bare levels, and so the dipole, are those of its partly filled plane, and may be far from a real surface's. So may the line-up, where the crystals hardly bond.", "ZnAl₂O₄'s bare levels, and so the dipole, are those of its partly filled plane, and may be far from a real surface's. So may the line-up, where the crystals hardly bond."]}, "run_times": ["structure search with the learned potential PET-MAD and D3 (95 atoms): 324 s on 16 vCPUs (AMD EPYC).", "r²SCAN+rVV10 potentials and edges of a bulk crystal in our DFT code, 2 runs (8 to 14 atoms): 7 to 9 s each on 16 vCPUs (AMD EPYC, Intel Xeon).", "HSE06 band edges of a bulk crystal in our DFT code, 2 runs (8 to 14 atoms): 9 to 12 s each on 16 vCPUs (AMD EPYC).", "r²SCAN+rVV10 relaxation of a slab in our DFT code, 5 runs (32 to 95 atoms): 41 to 519 s each on 16 vCPUs (AMD EPYC, Intel Xeon).", "r²SCAN+rVV10 single point of a slab in our DFT code, 5 runs (32 to 95 atoms): 16 to 127 s each on 16 vCPUs (AMD EPYC, Intel Xeon)."]}